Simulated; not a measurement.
{"title": "O dissolved in PtAl₂, between its sites and at its vacancies", "series": ["Light impurities in PtAl₂, at Al vacancies", "Light impurities in PtAl₂, at Pt vacancies", "Light impurities in PtAl₂, between the sites", "O in intermetallic compounds, at vacancies", "O in intermetallic compounds, between the sites"], "method": "Plane-wave PAW DFT in VASP 6.6.1, in a neutral periodic cell of the ideal crystal, of fixed size, with no spin–orbit coupling. The supercells have no spin, though PBEsol tested the guest's main structures for a moment. The learned potentials PET-OMat-S 1.0 and PET-MAD-S 1.6 proposed structures and shaped the optimiser's steps, and give none of the values. r²SCAN relaxed them with quicker settings: a coarse 2×2×2 k-mesh, a smearing of 0.2 eV, a cutoff of 400 eV, and softer PAW datasets, some with fewer semicore shells. Those also gave the guest's force constants, by central differences with the host held still. Its final energies are single points at 500 eV, with the recommended or harder datasets, on a 5×5×5 mesh in the coarse mesh's density (Harris's energy), extrapolated from a smearing of 0.1 eV to none. For those each structure was given any symmetry that it had within 0.1 Å, and stretched to those datasets' lattice, which was relaxed at 800 eV. r²SCAN+rVV10, PBEsol and RPBE gave single points at those structures on the coarse mesh, stretched to each one's own lattice (for r²SCAN+rVV10 only to first order, by the pressure), and take r²SCAN's correction for the mesh and its force constants. Each relaxed its own gases and elements.", "search": "Each potential relaxed the guest from starts all over the crystal and within 2.8 Å of each vacancy, and shook the lowest forms. Forms with a neighbour of another element in the vacancy, and the guest at that neighbour's site, were also sought. r²SCAN screened the unlike low ones by single points, and relaxed the likeliest. A lower form can be missed, and the guest meets no other defect or guest. Twenty random cases were searched again, harder and from another seed but with the same potentials. They gave no lower interstitial, and one trap that was 0.04 eV lower. ", "definitions": "A solution energy is that of putting one guest atom in the crystal, in the lowest form found, and is positive where that costs energy. It's static unless it has the zero-point energies, of the guest and the gas alone. At a vacancy the guest may take the empty site or lie beside it, and the removed atom joins its own pure element (face-centred cubic Al; face-centred cubic Pt), so those energies are lower in a crystal that is poor in that element, and the sites are not for one equilibrium. A binding energy is that gained when an interstitial guest meets a vacancy that is already there. A solubility is the guests per host atom in equilibrium with 1 bar of each named gas, for an ideal gas and guests that don't meet. Above about −2 it only says how far the guest's activity must fall for the solution to be dilute, and any compound that the guest forms with the host would cap it. Values at a temperature count the guest's own harmonic vibrations and its equivalent places, but not the host's vibrations, expansion, melting or changes of phase, which can be worth a decade or two. A relaxation volume is the defect's swelling of the crystal at a fixed shape: the rise in the cell's pressure times its volume, over the bulk modulus for an even scaling of the perfect crystal. A free crystal's can differ much where the crystal is anisotropic or its atoms shift under pressure, and a small one even in sign. The strain energy is roughly what the even swelling would release, and hasn't been taken off.", "known_errors": "We found no sound measurement for this sort of guest and host, so these values are unchecked. In tests, a still finer mesh moved solution and binding energies by up to 0.07 eV (6%) in eight cases, harder datasets at 600 eV by up to 0.04 eV (1%) in six, and a self-consistent density moved five solution energies by up to 0.03 eV (1%). Seventeen metals' vacancies were within 3% of a second program's. The fine mesh's own correction can be 0.6 eV (20 to 60%), so the other methods, which borrow it, aren't wholly independent. The cell's size wasn't tested. Relaxation volumes come from the coarse mesh, and were up to 12% off for five interstitials, and probably about 20% for copper's vacancy, though one doubtful test gave 50%.", "doubts": ["Some of these results are doubtful; see the notes after them."], "host": {"name": "PtAl₂", "structure": "fluorite", "space_group": "Fm-3m (225)", "r²SCAN lattice constants, Å": [5.902, 5.902, 5.902], "r²SCAN bulk modulus, under a uniform stretch with no relaxation, GPa": 143, "supercell": "96 sites, about 12 Å or more from their images", "formation energy, eV per atom": {"r²SCAN": -0.98, "r²SCAN+rVV10": -0.95, "PBEsol": -0.87, "RPBE": -0.89}, "r²SCAN mean Bader charges, e": {"Pt": -3.83, "Al": 1.91}}, "forms": {"as an interstitial": {"solution energy, eV": {"from O₂ gas": {"static": {"r²SCAN": -2.34, "r²SCAN+rVV10": -2.45, "PBEsol": -2.28, "RPBE": -1.73}, "with zero-point energies": {"r²SCAN": -2.32, "r²SCAN+rVV10": -2.43, "PBEsol": -2.26, "RPBE": -1.71}}, "from H₂O, leaving H₂": {"static": {"r²SCAN": 0.15, "r²SCAN+rVV10": 0.04, "PBEsol": 0.36, "RPBE": 0.64}, "with zero-point energies": {"r²SCAN": -0.09, "r²SCAN+rVV10": -0.2, "PBEsol": 0.13, "RPBE": 0.41}}}, "agreement": "r²SCAN, r²SCAN+rVV10, PBEsol and RPBE put the static solution energy from O₂ gas from -2.45 to -1.73 eV, a spread of 31% of r²SCAN's value.", "log₁₀ of the solubility in this form": {"under O₂": {"100 °C": {"r²SCAN": 28.2, "r²SCAN+rVV10": 29.7, "PBEsol": 27.4, "RPBE": 19.9}, "400 °C": {"r²SCAN": 14.2, "r²SCAN+rVV10": 15.1, "PBEsol": 13.8, "RPBE": 9.6}, "800 °C": {"r²SCAN": 7.8, "r²SCAN+rVV10": 8.4, "PBEsol": 7.6, "RPBE": 4.9}}, "under H₂O and H₂": {"100 °C": {"r²SCAN": -0.1, "r²SCAN+rVV10": 1.4, "PBEsol": -2.9, "RPBE": -6.8}, "400 °C": {"r²SCAN": -0.3, "r²SCAN+rVV10": 0.5, "PBEsol": -1.9, "RPBE": -4.0}, "800 °C": {"r²SCAN": -0.2, "r²SCAN+rVV10": 0.3, "PBEsol": -1.2, "RPBE": -2.6}}}, "r²SCAN's lowest form": {"form": "The guest lies 1.1 Å from the nearest site, which is one of Pt. Site with no atom of its own within 0.7 Å: Pt (1.1 Å from the guest). An atom of Pt (3.9 Å from the guest) lies off the sites, or shares one.", "guest's nearest atoms' distances, Å": {"Al": [1.86, 1.9, 1.9]}, "guest's Bader charge, e": -1.76, "guest's Bader volume, Å³": 16.4, "quanta of the guest's vibrations, meV": [34, 52, 54], "relaxation volume, Å³": 4.8, "strain energy of the fixed cell, eV": 0.01, "atoms around the guest (x y z from it, Å)": "Al -1.25 -1.25 -0.57; Al -1.01 1.54 -0.48; Al 1.54 -1.01 -0.48; Al 1.96 1.96 -0.61; Al -1.31 -1.31 2.60; Pt 0.28 -2.69 -1.95; Pt -2.69 0.28 -1.95; Al -1.27 1.86 2.59; Al 1.86 -1.27 2.59"}, "other low forms": [{"static energy over that form, eV": {"r²SCAN": 0.01, "r²SCAN+rVV10": 0.01, "PBEsol": 0.0, "RPBE": 0.01}, "in r²SCAN": {"form": "The guest lies 1.15 Å from the nearest site, which is one of Pt. Site with no atom of its own within 0.7 Å: Pt (1.1 Å from the guest). An atom of Pt (3.5 Å from the guest) lies off the sites, or shares one.", "guest's nearest atoms' distances, Å": {"Al": [1.84, 1.88, 1.89]}, "guest's Bader charge, e": -1.76, "guest's Bader volume, Å³": 16.0, "quanta of the guest's vibrations, meV": [33, 57, 60], "relaxation volume, Å³": 5.6, "strain energy of the fixed cell, eV": 0.01, "atoms around the guest (x y z from it, Å)": "Al -0.61 -1.18 1.27; Al -0.49 -0.91 -1.57; Al -0.44 1.59 0.92; Al -0.60 2.11 -1.99; Al 2.61 -1.16 1.31; Pt -2.00 -2.57 -0.29; Pt -1.93 0.46 2.66; Al 2.62 -1.09 -1.86; Pt 1.02 3.30 -0.33; Al 2.61 1.98 1.23"}}]}, "at the Al vacancy": {"lone vacancy's formation energy, eV": {"r²SCAN": 2.42, "r²SCAN+rVV10": 2.49, "PBEsol": 2.45, "RPBE": 2.06}, "solution energy, with the making of the vacancy, eV": {"from O₂ gas": {"static": {"r²SCAN": -0.21, "r²SCAN+rVV10": -0.3, "PBEsol": -0.21, "RPBE": 0.01}, "with zero-point energies": {"r²SCAN": -0.19, "r²SCAN+rVV10": -0.28, "PBEsol": -0.18, "RPBE": 0.03}}, "from H₂O, leaving H₂": {"static": {"r²SCAN": 2.27, "r²SCAN+rVV10": 2.19, "PBEsol": 2.43, "RPBE": 2.37}, "with zero-point energies": {"r²SCAN": 2.04, "r²SCAN+rVV10": 1.96, "PBEsol": 2.2, "RPBE": 2.15}}}, "binding energy, eV": {"static": {"r²SCAN": 0.29, "r²SCAN+rVV10": 0.34, "PBEsol": 0.38, "RPBE": 0.32}, "with zero-point energies": {"r²SCAN": 0.29, "r²SCAN+rVV10": 0.34, "PBEsol": 0.38, "RPBE": 0.32}}, "agreement": "r²SCAN, r²SCAN+rVV10, PBEsol and RPBE put the static binding energy from 0.29 to 0.38 eV, a spread of 31% of r²SCAN's value.", "log₁₀ of the vacancies per host atom that would trap half of the guests": {"100 °C": {"r²SCAN": -3.7, "r²SCAN+rVV10": -4.4, "PBEsol": -4.9, "RPBE": -4.1}, "400 °C": {"r²SCAN": -1.9, "r²SCAN+rVV10": -2.3, "PBEsol": -2.6, "RPBE": -2.1}, "800 °C": {"r²SCAN": -1.1, "r²SCAN+rVV10": -1.3, "PBEsol": -1.5, "RPBE": -1.2}}, "in r²SCAN": {"form": "The guest lies 1.26 Å from the nearest site, which is one of Pt. Site with no atom of its own within 0.7 Å: Pt (1.3 Å from the guest). An atom of Pt (3.3 Å from the guest) stands on a site of Al.", "guest's nearest atoms' distances, Å": {"Al": [1.82, 1.89, 1.89]}, "guest's Bader charge, e": -1.75, "guest's Bader volume, Å³": 15.1, "quanta of the guest's vibrations, meV": [32, 56, 59], "relaxation volume, Å³": -6.8, "strain energy of the fixed cell, eV": 0.01, "atoms around the guest (x y z from it, Å)": "Al 1.23 0.54 1.23; Al 0.92 0.36 -1.61; Al -1.61 0.36 0.92; Al -1.95 0.22 -1.95; Al 1.20 -2.72 1.20; Pt 2.62 1.88 -0.38; Pt -0.38 1.88 2.62; Pt -1.62 -2.31 -1.62; Al 0.89 -2.62 -1.82; Al -1.82 -2.62 0.89"}}, "at the Pt vacancy": {"lone vacancy's formation energy, eV": {"r²SCAN": 3.88, "r²SCAN+rVV10": 3.85, "PBEsol": 3.54, "RPBE": 3.51}, "solution energy, with the making of the vacancy, eV": {"from O₂ gas": {"static": {"r²SCAN": -0.26, "r²SCAN+rVV10": -0.35, "PBEsol": -0.29, "RPBE": 0.09}, "with zero-point energies": {"r²SCAN": -0.24, "r²SCAN+rVV10": -0.34, "PBEsol": -0.27, "RPBE": 0.11}}, "from H₂O, leaving H₂": {"static": {"r²SCAN": 2.23, "r²SCAN+rVV10": 2.14, "PBEsol": 2.35, "RPBE": 2.46}, "with zero-point energies": {"r²SCAN": 1.99, "r²SCAN+rVV10": 1.9, "PBEsol": 2.12, "RPBE": 2.23}}}, "binding energy, eV": {"static": {"r²SCAN": 1.8, "r²SCAN+rVV10": 1.75, "PBEsol": 1.55, "RPBE": 1.69}, "with zero-point energies": {"r²SCAN": 1.8, "r²SCAN+rVV10": 1.76, "PBEsol": 1.55, "RPBE": 1.7}}, "agreement": "r²SCAN, r²SCAN+rVV10, PBEsol and RPBE put the static binding energy from 1.55 to 1.80 eV, a spread of 14% of r²SCAN's value.", "log₁₀ of the vacancies per host atom that would trap half of the guests": {"100 °C": {"r²SCAN": -24.5, "r²SCAN+rVV10": -23.9, "PBEsol": -21.1, "RPBE": -23.0}, "400 °C": {"r²SCAN": -13.6, "r²SCAN+rVV10": -13.3, "PBEsol": -11.7, "RPBE": -12.8}, "800 °C": {"r²SCAN": -8.6, "r²SCAN+rVV10": -8.4, "PBEsol": -7.4, "RPBE": -8.1}}, "in r²SCAN": {"form": "The guest lies 1.08 Å from the nearest site, which is one of Pt. Site with no atom of its own within 0.7 Å: Pt (1.1 Å from the guest).", "guest's nearest atoms' distances, Å": {"Al": [1.86, 1.91, 1.91]}, "guest's Bader charge, e": -1.77, "guest's Bader volume, Å³": 16.5, "quanta of the guest's vibrations, meV": [31, 50, 53], "relaxation volume, Å³": 0.2, "strain energy of the fixed cell, eV": 0.0, "atoms around the guest (x y z from it, Å)": "Al -1.26 -1.26 0.57; Al -1.02 1.54 0.48; Al 1.54 -1.02 0.48; Al 1.95 1.95 0.62; Al -1.31 -1.31 -2.62; Pt 0.27 -2.70 1.96; Pt -2.70 0.27 1.96; Al -1.24 1.81 -2.61; Al 1.81 -1.24 -2.61"}}}, "notes_on_the_results": {"doubts": ["In the lowest interstitial at least one of the host's atoms has left its own site, which may take a high barrier. The values assume that such an atom stays near, though it may go off altogether and leave the guest with a vacancy. By the quicker settings, the guest in the undisturbed crystal lies about 0.7 eV higher, and would have a higher solution energy, a stronger binding to vacancies and perhaps a lower barrier, by up to that much."]}, "run_times": ["a perfect crystal, relaxed in r²SCAN in VASP, 4 runs (1 to 3 atoms): 50 to 246 s each on 32 vCPUs (AMD EPYC).", "a perfect crystal, relaxed in PBEsol in VASP, 3 runs (1 to 3 atoms): 27 to 56 s each on 32 vCPUs (AMD EPYC).", "a perfect crystal, relaxed in RPBE in VASP, 3 runs (1 to 3 atoms): 27 to 145 s each on 32 vCPUs (AMD EPYC).", "a perfect crystal, relaxed in r²SCAN+rVV10 in VASP, 3 runs (1 to 3 atoms): 52 to 120 s each on 32 vCPUs (AMD EPYC).", "a reference gas, relaxed in r²SCAN in VASP, with its vibrations, 3 runs (2 to 3 atoms): 197 to 478 s each on 16 vCPUs (AMD EPYC).", "a reference gas, relaxed in PBEsol in VASP, with its vibrations, 3 runs (2 to 3 atoms): 195 to 297 s each on 16 vCPUs (AMD EPYC, Intel Xeon).", "a reference gas, relaxed in RPBE in VASP, with its vibrations, 3 runs (2 to 3 atoms): 90 to 297 s each on 16 vCPUs (AMD EPYC, Intel Xeon).", "a reference gas, relaxed in r²SCAN+rVV10 in VASP, with its vibrations, 3 runs (2 to 3 atoms): 550 to 1,077 s each on 16 vCPUs (AMD EPYC).", "single points in r²SCAN and r²SCAN+rVV10 in VASP, with Bader charges by critic2, and r²SCAN's levels on the fine mesh, 9 runs (95 to 97 atoms): 759 to 5,914 s each on 32 vCPUs (AMD EPYC, Intel Xeon).", "a PBEsol single point in VASP, on the coarse mesh, 9 runs (95 to 97 atoms): 225 to 517 s each on 16 vCPUs (AMD EPYC, Intel Xeon).", "a RPBE single point in VASP, on the coarse mesh, 9 runs (95 to 97 atoms): 299 to 692 s each on 16 vCPUs (AMD EPYC, Intel Xeon).", "a search for forms and paths with the learned potential PET-OMat-S 1.0, which only proposes structures (97 atoms): 1,687 s on 8 vCPUs (AMD EPYC).", "a search for forms and paths with the learned potential PET-MAD-S 1.6, which only proposes structures (97 atoms): 1,212 s on 8 vCPUs (AMD EPYC).", "the choice of the next runs, with any further paths from the learned potential PET-OMat-S 1.0, 6 runs: 2 to 4 s each on 4 vCPUs (AMD EPYC).", "a r²SCAN single point in VASP, to screen a proposed structure, 37 runs (96 to 97 atoms): 245 to 780 s each on 16 vCPUs (AMD EPYC, Intel Xeon).", "a r²SCAN relaxation in VASP, with the guest's force constants, 11 runs (96 to 97 atoms): 884 to 3,233 s each on 32 vCPUs (AMD EPYC, Intel Xeon).", "a r²SCAN search for a saddle in VASP, with the guest's force constants and a descent to its ends, 4 runs (97 atoms): 1,796 to 4,583 s each on 32 vCPUs (Intel Xeon).", "PBEsol single points in VASP, with and without spin, 4 runs (96 to 97 atoms): 746 to 1,058 s each on 16 vCPUs (AMD EPYC, Intel Xeon).", "a search for single sites' forms with the learned potential PET-MAD-S 1.6, which only proposes structures, 2 runs (95 atoms): 492 to 500 s each on 4 vCPUs (AMD EPYC).", "a search for single sites' forms with the learned potential PET-OMat-S 1.0, which only proposes structures, 2 runs (95 atoms): 286 to 369 s each on 4 vCPUs (AMD EPYC).", "a r²SCAN relaxation in VASP, 2 runs (95 atoms): 400 to 449 s each on 32 vCPUs (AMD EPYC).", "a search for the guest's forms at a vacancy with the learned potential PET-OMat-S 1.0, which only proposes structures, 4 runs (96 atoms): 109 to 134 s each on 8 vCPUs (Intel Xeon).", "a search for the guest's forms at a vacancy with the learned potential PET-MAD-S 1.6, which only proposes structures, 2 runs (96 atoms): 171 s each on 8 vCPUs (AMD EPYC, Intel Xeon)."]}